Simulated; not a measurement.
{"series": "Paramagnetic pairs with Zn on a site of Ga in wurtzite GaN, at the charge +1", "what_changes": "its partner (a small v is a vacancy)", "about": "These values are gathered from the members' own records, and the series may have further members that aren't given here. A pair of members is compared in the methods that have both. The methods disagree on it if two put it in opposite orders, each by more than any stated margin, and it's otherwise too close to tell if one is within that margin. Signs are counted likewise. A percentage is null where the mean size is within the margin. Agreement between methods doesn't show that they're right.", "quantities": [{"quantity": "the principal hyperfine coupling of ⁶⁹Ga, for the shell and along the axis where it's largest in HSE06, in MHz", "methods_and_checks": ["These are calculated by DFT in VASP, in HSE06, a dielectric-dependent PBE0, r²SCAN and PBEsol, all at HSE06's static structure, with no spin–orbit coupling. Even in the hybrids, a small isotropic part can be off by tens of per cent or more for that reason, as each record's tests on radicals show. Each cell has one k-point. For the same spin density a coupling goes as 1/S. Against measured couplings, HSE06's median error in size was 7% for nuclei other than transition-metal guests' own, which passed our check, and 39% for those, which missed it: d³ and d⁵ ions were too small, and the d⁷ and d⁸ ions of Co, Ni and Cu too large."], "members": [{"member": "Mn_Ga, S = 1", "HSE06": 32.9, "DD-PBE0": 30.9, "r²SCAN": 34.2, "PBEsol": 32.1}, {"member": "v_N, S = 1/2", "note": "never the lowest charge", "HSE06": 212.0, "DD-PBE0": 214.0, "r²SCAN": 231.0, "PBEsol": 235.0}], "agreement": {"margin": 1.0, "all methods": {"on_each_member's_sign": {"agree": 2, "disagree": 0}, "on_each_pair's_order": {"agree": 1, "disagree": 0}}, "DD-PBE0 against HSE06": {"on_each_member's_sign": {"agree": 2, "disagree": 0}, "on_each_pair's_order": {"agree": 1, "disagree": 0}, "mean_difference": 0.0, "mean_absolute_difference_as_percent_of_the_mean_size": 1.6, "mean_absolute_difference_in_changes_between_members_as_percent_of_their_mean_size": 2.2}, "r²SCAN against HSE06": {"on_each_member's_sign": {"agree": 2, "disagree": 0}, "on_each_pair's_order": {"agree": 1, "disagree": 0}, "mean_difference": 10.2, "mean_absolute_difference_as_percent_of_the_mean_size": 8.3, "mean_absolute_difference_in_changes_between_members_as_percent_of_their_mean_size": 9.9}, "PBEsol against HSE06": {"on_each_member's_sign": {"agree": 2, "disagree": 0}, "on_each_pair's_order": {"agree": 1, "disagree": 0}, "mean_difference": 11.1, "mean_absolute_difference_as_percent_of_the_mean_size": 9.7, "mean_absolute_difference_in_changes_between_members_as_percent_of_their_mean_size": 13.3}}}, {"quantity": "the principal hyperfine coupling of ¹⁴N, for the shell and along the axis where it's largest in HSE06, in MHz", "methods_and_checks": ["These are calculated by DFT in VASP, in HSE06, a dielectric-dependent PBE0, r²SCAN and PBEsol, all at HSE06's static structure, with no spin–orbit coupling. Even in the hybrids, a small isotropic part can be off by tens of per cent or more for that reason, as each record's tests on radicals show. Each cell has one k-point. For the same spin density a coupling goes as 1/S. Against measured couplings, HSE06's median error in size was 7% for nuclei other than transition-metal guests' own, which passed our check, and 39% for those, which missed it: d³ and d⁵ ions were too small, and the d⁷ and d⁸ ions of Co, Ni and Cu too large."], "members": [{"member": "Mn_Ga, S = 1", "HSE06": -8.29, "DD-PBE0": -6.7, "r²SCAN": -4.79, "PBEsol": -4.08}, {"member": "v_N, S = 1/2", "note": "never the lowest charge. In PBEsol this coupling differs between the one k-point and a mesh by 26% of the larger.", "HSE06": 9.33, "DD-PBE0": 9.24, "r²SCAN": 10.6, "PBEsol": 8.98}], "agreement": {"margin": 1.0, "all methods": {"on_each_member's_sign": {"agree": 2, "disagree": 0}, "on_each_pair's_order": {"agree": 1, "disagree": 0}}, "DD-PBE0 against HSE06": {"on_each_member's_sign": {"agree": 2, "disagree": 0}, "on_each_pair's_order": {"agree": 1, "disagree": 0}, "mean_difference": 0.75, "mean_absolute_difference_as_percent_of_the_mean_size": 9.5, "mean_absolute_difference_in_changes_between_members_as_percent_of_their_mean_size": 9.5}, "r²SCAN against HSE06": {"on_each_member's_sign": {"agree": 2, "disagree": 0}, "on_each_pair's_order": {"agree": 1, "disagree": 0}, "mean_difference": 2.38, "mean_absolute_difference_as_percent_of_the_mean_size": 27.1, "mean_absolute_difference_in_changes_between_members_as_percent_of_their_mean_size": 12.7}, "PBEsol against HSE06": {"on_each_member's_sign": {"agree": 2, "disagree": 0}, "on_each_pair's_order": {"agree": 1, "disagree": 0}, "mean_difference": 1.93, "mean_absolute_difference_as_percent_of_the_mean_size": 25.9, "mean_absolute_difference_in_changes_between_members_as_percent_of_their_mean_size": 25.9}}}]}